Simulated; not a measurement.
{"formula": "Hf3Pd12Bi", "space_group": "P4/mmm", "property": "plasma frequency and Fermi velocity", "method": {"name": "r²SCAN", "program": "The DFT code and BoltzTraP2 26.3.1", "known_error": "In our tests on 28 metals, its plasma frequencies missed the measured ones by 13% in the median and were mostly too high, most of all in the magnets Fe and FeSn, at 1.7 and 2.6 times the measured."}, "notes": ["BoltzTraP2 interpolated the bands from 540 irreducible k-points. The sums over the Fermi surface are at 300 K, without spin–orbit coupling. The plasma frequency is Drude's, unscreened. All electrons are taken to have one mean free path λ, which isn't calculated. Correlations that make electrons heavier are left out."], "structure": {"cell": {"a": 4.005, "c": 16.118}, "sites": [["Hf", "1a", 0, 0, 0], ["Hf", "2g", 0, 0, 0.2464], ["Pd", "1c", 0.5, 0.5, 0], ["Pd", "1d", 0.5, 0.5, 0.5], ["Pd", "2h", 0.5, 0.5, 0.2443], ["Pd", "4i", 0, 0.5, 0.122], ["Pd", "4i", 0, 0.5, 0.3646], ["Bi", "1b", 0, 0, 0.5]], "relaxed_in": "r²SCAN", "starting_structure": "a guess, made by putting other elements into another crystal's structure, and relaxing or resizing it with learned potentials"}, "values": {"plasma_frequency_eV": 2.33, "rms_fermi_velocity_1e5_m_per_s": 2.9, "resistivity_times_mean_free_path_1e-16_ohm_m2": 30.9, "lowest_plasma_frequency_eV": 1.04, "highest_plasma_frequency_eV": 2.75, "resistivity_times_mean_free_path_along_best_axis_1e-16_ohm_m2": 22.2, "resistivity_times_mean_free_path_along_worst_axis_1e-16_ohm_m2": 144}, "ground_state": {"method": "r²SCAN", "program": "dft", "energy_above_hull_meV_per_atom": 7, "magnetic_order": "none"}, "notes_on_the_results": {"notes": ["The plasma frequency is 2.75 eV in the ab plane and 1.04 along c, with a root mean square of 2.33. On their own k-mesh, these sums have 0.40 states per eV and atom at the Fermi level.", "The resistivity times λ is 22.2 × 10⁻¹⁶ Ω m² in the ab plane and 144 along c, with a harmonic mean of 30.9.", "The remaining notes are on the crystal's structure and ground state.", "Spin–orbit coupling takes the ground state's density of states at the Fermi level from 0.37 to 0.28 per eV per atom."]}, "run_times": {"this_property": ["r²SCAN single point with band energies, 7 runs (16 atoms, 196 k-points): from 12 s (bands at 40 k-points) to 60 s (bands at 540 k-points) on 16 vCPUs, summing to 4.1 min.", "BoltzTraP2, band interpolation and Boltzmann transport, 4 runs (16 atoms, 5 bands): from 3 s (40 irreducible k-points) to 4 s (540 irreducible k-points) on 4 vCPUs (AMD EPYC), summing to 13 s.", "Together these used 66 vCPU-minutes."]}}